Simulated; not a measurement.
{"formula": "YZn3N3", "space_group": "P6_3/mmc", "property": "Seebeck coefficient against doping and temperature", "of": {"carriers": "holes"}, "method": {"name": "Boltzmann equation at a constant relaxation time, on r²SCAN's bands with spin–orbit coupling", "program": "The DFT code and BoltzTraP2 26.3.1", "known_error": "In our tests on 18 doped crystals with gaps under 1 eV in r²SCAN, it missed 76 measured coefficients by 24 μV/K in the median, and nine in ten by under 100. Our checks add no k-points between the lines that a note describes, so a value can occasionally be off by several times what they show, above all where many bands cross near an edge, as in a supercell."}, "notes": ["Each mass is that of one parabolic band with as many holes and the same conductivity or Seebeck coefficient. Those are of the holes alone, and count the undoped crystal's own among them.", "While one sign of carrier conducts, the coefficient depends on how the relaxation time changes with energy, and not on its length. The second set of values has scattering in proportion to the density of states, which in doped crystals missed measurements by more, nearly always falling short, and sometimes had the wrong sign.", "The highest power factor is sought among the dopings of 10¹⁷ to 10²¹ per cm³ that give the coefficient the carriers' own sign, and leave the Fermi level within 0.5 eV of the gap.", "Doping only moves the Fermi level in the static crystal's bands, which is crude at 10²¹ per cm³. Phonon drag and polarons are left out, and whether the crystal can be so doped or so heated isn't calculated."], "caution": "Some of these results are doubtful; see the notes after them.", "structure": {"cell": {"a": 3.4, "c": 17.219}, "sites": [["Y", "2a", 0, 0, 0], ["Zn", "2c", "1/3", "2/3", 0.25], ["Zn", "4f", "1/3", "2/3", 0.6329], ["N", "2d", "1/3", "2/3", 0.75], ["N", "4f", "1/3", "2/3", 0.0802]], "relaxed_in": "r²SCAN", "starting_structure": "a guess, made by putting other elements into a structure that a learned potential had relaxed, and scaling its cell"}, "values": {"net_doping_per_cm3": [1e+18, 1e+19, 1e+20, 1e+21], "seebeck_coefficient_microvolt_per_K": {"300 K": [550, 356, 184, 41], "600 K": [649, 451, 257, 77], "900 K": [588, 491, 295, 104]}, "seebeck_coefficient_with_scattering_by_density_of_states_microvolt_per_K": {"300 K": [447, 258, 125, 35], "600 K": [587, 394, 214, 64], "900 K": [-232, 428, 261, 85]}, "seebeck_coefficient_by_axis_microvolt_per_K": {"a": {"300 K": [553, 360, 188, 42], "600 K": [652, 454, 260, 78], "900 K": [618, 493, 297, 104]}, "c": {"300 K": [null, null, null, null], "600 K": [null, null, null, null], "900 K": [null, null, null, null]}}, "conductivity_over_relaxation_time_1e18_per_ohm_m_s": {"300 K": [0.029, 0.28, 2.8, 28], "600 K": [0.028, 0.28, 2.8, 27], "900 K": [0.03, 0.28, 2.8, 26]}, "conductivity_over_relaxation_time_by_axis_1e18_per_ohm_m_s": {"a": {"300 K": [0.04, 0.39, 3.9, 42], "600 K": [0.04, 0.4, 4.0, 40], "900 K": [0.043, 0.4, 4.0, 38]}, "c": {"300 K": [null, null, null, null], "600 K": [null, null, null, null], "900 K": [null, null, null, null]}}, "undoped_seebeck_coefficient_microvolt_per_K": {"600 K": -530, "900 K": -344}, "undoped_seebeck_coefficient_with_scattering_by_density_of_states_microvolt_per_K": {"600 K": -779, "900 K": -518}, "undoped_seebeck_coefficient_by_axis_microvolt_per_K": {"a": {"600 K": -432, "900 K": -262}, "c": {"600 K": -797, "900 K": -566}}, "undoped_conductivity_over_relaxation_time_1e18_per_ohm_m_s": {"600 K": 0.00056, "900 K": 0.02}, "undoped_conductivity_over_relaxation_time_by_axis_1e18_per_ohm_m_s": {"a": {"600 K": 0.00061, "900 K": 0.022}, "c": {"600 K": 0.00045, "900 K": 0.016}}, "undoped_carriers_of_each_sign_per_cm3": {"600 K": 3200000000000000.0, "900 K": 1.3e+17}, "fermi_level_below_the_valence_band_top_eV": {"300 K": [-0.09, -0.03, 0.05, 0.23], "600 K": [-0.25, -0.13, 0.0, 0.22], "900 K": [-0.42, -0.24, -0.06, 0.21]}, "conductivity_mass_in_electron_masses": {"300 K": [0.98, 0.99, 1.0, 1.0], "600 K": [1.0, 1.0, 1.0, 1.0], "900 K": [1.0, 1.0, 1.0, 1.1]}, "seebeck_mass_in_electron_masses": {"300 K": [1.5, 1.6, 1.8, 1.4], "600 K": [1.7, 1.7, 1.7, 1.3], "900 K": [1.5, 1.5, 1.5, 1.3]}, "highest_power_factor_over_relaxation_time_1e10_W_per_m_K2_s": {"300 K": 11, "600 K": 24, "900 K": 34}, "doping_at_that_power_factor_per_cm3": {"300 K": 2e+20, "600 K": 3e+20, "900 K": 4e+20}, "seebeck_coefficient_at_that_power_factor_microvolt_per_K": {"300 K": 128, "600 K": 158, "900 K": 169}, "gap_of_these_bands_eV": 0.93}, "ground_state": {"method": "r²SCAN", "program": "dft", "energy_above_hull_meV_per_atom": 0, "magnetic_order": "none"}, "notes_on_the_results": {"notes": ["The undoped crystal's own electrons and holes change the coefficient by 10 μV/K or more up to 10¹⁸ per cm³ at 900 K, and the second set's often at heavier doping and lower temperature too. Those values hang on the gap, and on giving electrons and holes the same relaxation time. r²SCAN usually makes a gap too narrow. HSE06 gives these bands a gap of 1.84 eV.", "The bands have a gap of 0.93 eV, against a gap of 0.94 eV without spin–orbit coupling.", "The sums count the calculated bands' states within 1.2 eV of the band edges, with BoltzTraP2's limit on the Fermi function's argument (fd._FD_XMAX) set to 60. For the second set, our script finds the mean squared velocity at each energy in bins of 0.005 meV, on up to eight randomly shifted k-meshes.", "BoltzTraP2 interpolated the bands from 66 k-points that symmetry leaves distinct, and misses further points near the edges by about 2 meV. The crystal's lattice planes lie up to 17.2 Å apart, so each k-point near a band edge was put on a line of 12 across the zone, at right angles to those planes. As a check, the sums were repeated with lines of half as many, and with a Fourier series that is smoother from one line to the next, each time with other random shifts. That changes the given tables of Seebeck coefficients and conductivities by 5% or less, with a coefficient's size taken as at least 86 μV/K and at most 500. Any that it changes by over 5%, or doesn't give, is null, as is an axis's coefficient wherever its conductivity is. So is any mass or power factor that rests on one, or itself changes by over 10%, or whose best doping isn't settled.", "The undoped values hang on the gap, and the coefficient above all on the assumption that electrons and holes have the same relaxation time. At 600 K they hold only for a perfect crystal, since a real one's defects can outnumber so few carriers. At 300 K so few carriers cross the gap that they aren't given.", "The values without an axis are for grains of all orientations side by side. It can conduct under 5% as well along c as it does at best, so the coefficient there is of little use, and a few carriers of the other sign can set it.", "The remaining notes are on the crystal's structure and ground state.", "At its size, the gap in r²SCAN is typically 20 to 40% too narrow, by our tests, and can be under half the real one."]}, "run_times": {"this_property": ["r²SCAN+SOC single point with band energies, 3 runs (14 atoms, 162 k-points): from 12 s (bands at 32 k-points) to 16 s (bands at 30 k-points) on 16 vCPUs (AMD EPYC), summing to 40 s.", "r²SCAN+SOC single point with band energies (14 atoms, 162 k-points, bands at 28 k-points): 95 s on 4 vCPUs (Intel Xeon).", "BoltzTraP2, band interpolation and Boltzmann transport, 3 runs (14 atoms, 11 bands): from 10 s (66 irreducible k-points) to 12 s (54 irreducible k-points) on 4 vCPUs (AMD EPYC), summing to 33 s.", "Together these used 19 vCPU-minutes."]}}